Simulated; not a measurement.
{"material": "amorphous Si₆₅Y₂₁Ta₁₄ oxynitride with 11% N", "family": "silicate, aluminate and oxynitride glasses", "design": {"Al": 0, "Mg": 0, "Sr": 0, "La": 0, "Y": 21, "Sc": 0, "Ta": 14, "Ti": 0, "nitrogen": 11}, "nominal_atomic_percent": {"Si": 22.71, "Y": 7.34, "Ta": 4.89, "O": 57.91, "N": 7.16}, "method": "One small cell of this glass, which a learned potential quenched from the melt. r²SCAN in the DFT code relaxed the atoms without spin, in a cell whose volume the potential had set, and HSE06 was run on the result. A gap lies between a cell's highest filled and lowest empty levels at Γ, so tail and defect states count. The formation energy is from the elements' crystals and O₂ and N₂ molecules, with no correction. The quench is many orders of magnitude faster than any real melt's, and the glass has no hydrogen or pores, so a deposited film may be denser or lighter. This composition may crystallise, unmix or lose nitrogen when it is really melted.", "check_against_measurements": "None of these values has been checked against measurements.", "atoms_in_the_cell": {"N": 6, "O": 48, "Si": 19, "Ta": 4, "Y": 6}, "shows_crystalline_order": false, "formation_energy_ev_per_atom": -2.828, "r2scan_gap_ev": 2.962, "hse06_gap_ev": 3.949, "relaxation": {"converged": true, "steps": 10, "energy_change_ev": -0.227, "largest_force_left_ev_per_angstrom": 0.049}, "structure_from_the_learned_potential": {"cubic_cell_side_angstrom": 10.555, "positions_angstrom": {"N": [[2.523, 6.122, 5.96], [0.068, 4.516, 6.466], [4.226, 6.543, 0.175], [1.859, 7.285, 0.95], [9.891, 10.057, 7.048], [8.578, 1.433, 10.042]], "O": [[2.041, 3.135, 1.399], [5.946, 0.79, 0.276], [2.528, 8.412, 8.618], [4.402, 9.724, 7.244], [1.303, 4.188, 3.816], [4.339, 9.848, 4.493], [8.802, 7.803, 8.398], [7.461, 2.336, 1.878], [8.524, 6.285, 3.873], [5.717, 2.434, 3.965], [7.767, 1.087, 7.241], [8.979, 3.189, 7.804], [4.181, 10.497, 2.004], [9.071, 6.974, 0.501], [9.824, 1.916, 5.775], [1.334, 0.517, 0.39], [7.281, 5.084, 0.079], [9.655, 5.201, 9.366], [2.399, 8.778, 5.827], [2.005, 9.482, 3.165], [7.622, 10.375, 1.948], [3.258, 5.327, 2.562], [9.331, 8.772, 3.22], [0.449, 7.549, 7.101], [9.926, 9.24, 10.248], [6.554, 2.947, 8.753], [2.089, 3.099, 7.111], [4.114, 7.958, 2.544], [4.081, 1.76, 6.2], [7.228, 8.692, 10.236], [9.968, 0.639, 2.514], [5.011, 3.241, 1.395], [6.342, 5.587, 5.405], [2.423, 0.579, 8.017], [4.836, 7.683, 5.811], [6.76, 4.577, 3.031], [3.993, 10.051, 9.893], [8.782, 7.967, 5.767], [4.798, 5.582, 8.015], [1.83, 5.313, 9.019], [8.29, 3.956, 5.148], [8.307, 0.143, 4.693], [3.856, 2.512, 9.004], [9.66, 4.369, 1.226], [0.55, 2.63, 9.432], [3.219, 2.621, 3.631], [0.461, 7.26, 4.535], [4.027, 4.136, 5.396]], "Si": [[8.71, 8.171, 9.991], [3.578, 9.491, 3.085], [9.352, 3.402, 6.192], [1.459, 7.465, 5.838], [2.525, 3.854, 2.74], [7.489, 5.13, 4.354], [7.872, 2.112, 8.567], [4.35, 2.608, 4.817], [4.001, 9.047, 5.834], [8.751, 10.35, 3.161], [9.596, 8.402, 7.124], [3.351, 6.731, 1.691], [3.359, 9.813, 8.461], [6.192, 3.15, 2.513], [9.409, 7.547, 4.341], [7.432, 1.092, 0.772], [3.227, 2.023, 7.617], [8.839, 5.352, 0.268], [8.927, 0.576, 6.178]], "Ta": [[2.584, 6.884, 9.787], [0.356, 4.209, 8.49], [1.808, 4.388, 5.63], [4.647, 5.865, 6.241]], "Y": [[5.513, 9.19, 0.69], [10.467, 2.395, 1.134], [0.127, 0.403, 9.073], [3.618, 1.486, 0.508], [5.468, 4.387, 9.877], [0.641, 9.317, 1.572]]}}, "structure_relaxed_by_dft": {"cubic_cell_side_angstrom": 10.555, "positions_angstrom": {"N": [[2.507, 6.102, 5.963], [0.067, 4.477, 6.441], [4.177, 6.505, 0.126], [1.859, 7.321, 0.962], [9.831, 10.013, 7.081], [8.593, 1.424, 10.044]], "O": [[2.061, 3.12, 1.427], [5.974, 0.809, 0.237], [2.444, 8.505, 8.675], [4.372, 9.728, 7.237], [1.306, 4.261, 3.791], [4.327, 9.837, 4.479], [8.799, 7.732, 8.402], [7.469, 2.333, 1.871], [8.572, 6.235, 3.859], [5.713, 2.444, 3.973], [7.754, 1.105, 7.232], [9.037, 3.139, 7.815], [4.219, 10.524, 2.013], [9.149, 6.956, 0.481], [9.823, 1.86, 5.756], [1.332, 0.523, 0.403], [7.268, 5.128, 0.12], [9.593, 5.15, 9.362], [2.371, 8.761, 5.81], [2.018, 9.476, 3.13], [7.62, 10.376, 1.935], [3.278, 5.343, 2.537], [9.281, 8.748, 3.217], [0.429, 7.518, 7.095], [9.941, 9.239, 10.208], [6.595, 2.983, 8.767], [2.126, 3.136, 7.136], [4.136, 7.972, 2.477], [4.116, 1.788, 6.216], [7.266, 8.646, 10.265], [9.964, 0.613, 2.529], [5.022, 3.248, 1.403], [6.393, 5.594, 5.402], [2.432, 0.629, 8.03], [4.789, 7.676, 5.81], [6.777, 4.567, 3.03], [4.009, 10.084, 9.883], [8.755, 7.926, 5.764], [4.836, 5.593, 7.954], [1.782, 5.33, 9.056], [8.287, 3.902, 5.149], [8.28, 0.11, 4.695], [3.886, 2.551, 9.02], [9.638, 4.356, 1.257], [0.53, 2.675, 9.47], [3.194, 2.66, 3.689], [0.451, 7.282, 4.522], [4.041, 4.151, 5.413]], "Si": [[8.742, 8.148, 9.98], [3.583, 9.498, 3.058], [9.361, 3.346, 6.194], [1.436, 7.446, 5.835], [2.532, 3.882, 2.743], [7.525, 5.098, 4.351], [7.876, 2.1, 8.573], [4.365, 2.631, 4.832], [3.966, 9.052, 5.829], [8.731, 10.34, 3.164], [9.562, 8.359, 7.127], [3.362, 6.739, 1.658], [3.338, 9.849, 8.473], [6.203, 3.137, 2.512], [9.398, 7.536, 4.341], [7.448, 1.096, 0.764], [3.256, 2.06, 7.634], [8.834, 5.353, 0.3], [8.902, 0.533, 6.182]], "Ta": [[2.537, 6.926, 9.804], [0.337, 4.226, 8.508], [1.794, 4.381, 5.62], [4.69, 5.856, 6.197]], "Y": [[5.553, 9.233, 0.661], [10.475, 2.403, 1.168], [0.11, 0.413, 9.083], [3.622, 1.49, 0.512], [5.477, 4.414, 9.864], [0.61, 9.332, 1.569]]}}, "run_times": ["a learned potential's quench at 7 K/ps in LAMMPS, 4 melts to a run, 4 runs (398 to 401 atoms): 3,518 to 3,963 s each on 4 vCPUs (AMD EPYC).", "a learned potential's quench of 6 small cells in LAMMPS (80 atoms): 219 s on 4 vCPUs (AMD EPYC).", "r²SCAN relaxation, 6 runs (80 to 83 atoms): 29 to 152 s each on 16 vCPUs (AMD EPYC, Intel Xeon).", "r²SCAN single point, 6 runs (80 to 83 atoms): 11 to 19 s each on 16 vCPUs (Intel Xeon).", "HSE06 single point, 6 runs (80 to 83 atoms): 19 to 42 s each on 16 vCPUs (Intel Xeon)."]}